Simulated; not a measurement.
{"material": "F-43m CdSe(110) on Pca2₁ ZrO₂(110)", "family": "junctions of semiconductors and insulators", "design": {"substrate": "ZrO2 Pca2_1", "film": "CdSe F-43m", "fit": 1}, "method": "One abrupt interface between two stoichiometric slabs in vacuum, at 0 K, with the film strained to the substrate. Indices are on the axes of each space group's standard setting. Each crystal was relaxed beforehand in r²SCAN+rVV10 in VASP. The learned potential PET-MAD ranked its faces and endings, and with D3 chose the arrangement, and but for magnetic metals and some other magnets set the film's thinning and inner displacements and each slab's far face, which DFT holds as they are. r²SCAN+rVV10 in our DFT code (PAW, 480 eV, dipole correction) relaxed up to 6 Å on each side of the interface, and the same atoms of each slab alone, for up to three pairs of endings. The values are those of the pair with the highest work of separation less the cost of its two cuts, which is the potential's less what the bare slabs gain in DFT. Band edges are those of the unstrained bulk crystals in HSE06, plus any spin–orbit shift from r²SCAN in VASP, lined up by the atoms' potentials in each slab's middle, and followed to the interface along any field there.", "check_against_measurements": {"summary": "The valence offsets were compared with published measurements on 103 pairs, whatever face was measured, and the conduction offsets on 40, many of them derived from measured gaps. They were 0.91 and 0.93 eV off (root mean square). Half of the valence offsets were within 0.38 eV, but 19 missed by over 1 eV, and the worst by 3.9 eV. Sorted afterwards, those with a face that is said to be made neutral by a partly filled plane, or with a warning of a field, did no better than predicting no change, and those with a gap of over 6 eV were about 1.2 eV off. The work and the dipole are unchecked. About a fifth of the library was added after this comparison: most of its magnets, ordered alloys and semimetals, every crystal of over 24 atoms, and those with Pr, Nd or a noble gas.", "properties": {"valence offset": {"bar": "missed, with a mean error in a change of 0.92 eV, against a bar of 0.35 and 1.76 for predicting no change", "least_change_taken_as_resolved": "0.95 eV"}, "conduction offset": {"bar": "missed, with a mean error in a change of 0.70 eV, against a bar of 0.35 and 1.42 for predicting no change", "least_change_taken_as_resolved": "0.95 eV"}}}, "known_limit": "Our DFT code often warns that a k-mesh, which is shifted off Γ, lacks the crystal's symmetry. For 107 bulk crystals with that warning, the HSE06 gaps were within 0.1 eV of VASP's. Its effect on the slabs is untested.", "warnings": ["Nothing tests how far the two crystals would react in time, or whether this interface could be grown. Other faces, endings or oxygen contents can give very different values."], "caution": "Some of these results are doubtful; see the notes after them.", "substrate": {"formula": "ZrO2", "space_group": "Pca2_1", "lattice_lengths_A": [5.272, 5.064, 5.085], "face": "(110)", "cells_in_the_ending": 1, "outer_planes_before_relaxing": "ZrO₃, Zr at 0.4 Å, O at 0.9 Å, O at 1.3 Å", "on_the_relaxed_bare_face": "each element's outermost atom lies at a depth of 0.0 Å for O and 0.4 Å for Zr", "hse06_gap_eV": 5.5, "r2scan_rvv10_gap_without_spin_orbit_coupling_eV": 4.39, "spin_orbit_coupling_included": true, "bare_ionisation_energy_eV": 6.95, "bare_electron_affinity_eV": 1.45}, "film": {"formula": "CdSe", "space_group": "F-43m", "lattice_lengths_A": [6.111, 6.111, 6.111], "face": "(110)", "cells_in_the_ending": 1, "outer_planes_before_relaxing": "CdSe, CdSe at 2.2 Å", "on_the_relaxed_bare_face": "each element's outermost atom lies at a depth of 0.0 Å for Se and 0.8 Å for Cd", "note": "The lattice lengths are the unstrained crystal's, and the bare levels the strained film's.", "hse06_gap_eV": 1.39, "r2scan_rvv10_gap_without_spin_orbit_coupling_eV": 1.01, "spin_orbit_coupling_included": true, "bare_ionisation_energy_eV": 6.13, "bare_electron_affinity_eV": 4.74}, "fit": "3 cells of CdSe(110) on 2 of ZrO₂(110), with [1-1-2] along [1-10], in 74.3 Å² and 186 atoms; the film is strained by −2.3% and −3.9% in the plane and +3.3% along its normal", "values": {"valence_offset_eV": 1.96, "conduction_offset_eV": -2.15, "work_of_separation_J_per_m2": 0.76, "shortest_distance_across_A": 2.16, "interface_dipole_eV": 1.15, "alignment": "straddling (type I), with the lower conduction edge in CdSe and the higher valence edge in CdSe"}, "standard_errors": {}, "definitions": {"valence_offset_eV": "The film's valence edge less the substrate's.", "conduction_offset_eV": "The film's conduction edge less the substrate's.", "work_of_separation_J_per_m2": "The energy to part the interface into two relaxed slabs, with the film still strained.", "shortest_distance_across_A": "The shortest distance between an atom of the substrate and one of the film.", "interface_dipole_eV": "How far joining raises the film's levels against the substrate's, from where a common vacuum level puts them."}, "search": ["the learned potential PET-MAD, with D3's dispersion, relaxed 64 placings of 2 pairs of endings, and has a work of separation of 0.81 J/m² for this one", "ZrO₂ ends, before relaxing and in one cell of its face, in ZrO₃, Zr at 0.4 Å, O at 0.9 Å, O at 1.3 Å", "CdSe ends, before relaxing and in one cell of its face, in CdSe, CdSe at 2.2 Å"], "other_endings": ["in the same DFT with ZrO₂ ending in O, Zr₂O at 0.6 Å, O₂ at 0.9 Å, ZrO₃ at 2.4 Å, which ranks 0.23 J/m² behind: valence offset +2.18 eV, conduction offset −1.94 eV, dipole +1.26 eV and work of separation 0.68 J/m², with a bare ionisation energy of 7.05 eV for ZrO₂ and Cd–O nearest across (its joined cell's furthest atom, of Cd, moved 0.94 Å)"], "bonding": "shortest distance across 2.16 Å (Cd–O, the film's atom first); contacts within 1.17 times their covalent radii and 0.7 Å of both atoms' shortest: Cd–O 4.0 per nm² at 2.16–2.29 Å, Se–Zr 4.0 per nm² at 2.81–2.89 Å", "structure": {"cell_A": [[0.0, 7.31, 0.0], [-10.171, 0.0, 0.0], [0.0, 0.0, 56.0]], "symbols": "O O O Zr Zr O O Zr Zr O O O O O O Zr Zr O O Zr Zr O O O O O O Zr Zr O O Zr Zr O O O O O O Zr Zr O O Zr Zr O O O O O O Zr Zr O O Zr Zr O O O O O O Zr Zr O O Zr Zr O O O O O O Zr Zr O O Zr Zr O O O O O O Zr Zr O O Zr Zr O O O O O O Zr Zr O O Zr Zr O O O O O O Zr Zr O O Zr Zr O O O Cd Se Cd Se Cd Se Cd Se Cd Se Cd Se Cd Se Cd Se Cd Se Cd Se Cd Se Cd Se Cd Se Cd Se Cd Se Cd Se Cd Se Cd Se Cd Se Cd Se Cd Se Cd Se Cd Se Cd Se Cd Se Cd Se Cd Se Cd Se Cd Se Cd Se Cd Se Cd Se Cd Se", "substrate_atoms": 120, "positions_from_the_learned_potential_A": [[-3.87, 3.36, 7.35], [-1.64, 0.46, 7.39], [-1.23, 3.26, 7.56], [-5.05, 4.95, 7.8], [-5.15, 1.58, 7.83], [-4.23, 6.87, 7.89], [-1.77, 5.37, 8.71], [-2.53, 3.38, 9.14], [-2.52, 7.21, 9.15], [-3.81, 1.69, 9.46], [-4.31, 4.56, 9.57], [-1.24, 1.62, 9.58], [-3.82, 6.86, 10.96], [-1.82, 3.97, 11.0], [-1.27, 6.76, 11.12], [-5.06, 1.26, 11.27], [-5.1, 5.09, 11.41], [-4.37, 3.1, 11.87], [-1.83, 1.59, 12.32], [-2.53, 6.93, 12.83], [-2.53, 3.4, 12.96], [-3.81, 5.25, 13.08], [-4.38, 0.7, 13.18], [-1.27, 5.11, 13.21], [-3.81, 3.08, 14.63], [-1.83, 0.18, 14.66], [-1.27, 2.94, 14.76], [-5.08, 4.8, 14.88], [-5.08, 1.26, 15.01], [-4.38, 6.6, 15.52], [-1.83, 5.1, 15.97], [-2.53, 3.13, 16.49], [-2.53, 6.9, 16.61], [-3.81, 1.45, 16.74], [-4.38, 4.2, 16.83], [-1.27, 1.31, 16.86], [-3.81, 6.58, 18.28], [-1.83, 3.69, 18.31], [-1.27, 6.45, 18.41], [-5.08, 0.99, 18.54], [-5.08, 4.77, 18.66], [-4.38, 2.8, 19.17], [-1.81, 1.3, 19.65], [-2.53, 6.63, 20.11], [-2.53, 3.11, 20.26], [-3.82, 4.98, 20.36], [-4.32, 0.44, 20.48], [-1.27, 4.79, 20.56], [-3.8, 2.91, 21.93], [-1.8, 7.12, 21.97], [-1.28, 2.64, 22.13], [-5.1, 4.53, 22.23], [-5.07, 1.03, 22.3], [-4.39, 6.32, 22.82], [-1.72, 4.85, 23.5], [-2.57, 2.85, 23.78], [-2.63, 6.68, 23.81], [-3.72, 1.21, 23.76], [-4.25, 3.94, 24.21], [-1.29, 0.86, 24.26], [-8.96, 3.36, 7.35], [-6.73, 0.46, 7.39], [-6.32, 3.26, 7.56], [-10.13, 4.95, 7.8], [-0.07, 1.58, 7.83], [-9.32, 6.87, 7.89], [-6.86, 5.37, 8.71], [-7.62, 3.38, 9.14], [-7.6, 7.21, 9.15], [-8.89, 1.69, 9.46], [-9.4, 4.56, 9.57], [-6.33, 1.62, 9.58], [-8.91, 6.86, 10.96], [-6.91, 3.97, 11.0], [-6.36, 6.76, 11.12], [-10.14, 1.26, 11.27], [-0.02, 5.09, 11.41], [-9.46, 3.1, 11.87], [-6.92, 1.59, 12.32], [-7.62, 6.93, 12.83], [-7.62, 3.4, 12.96], [-8.9, 5.25, 13.08], [-9.46, 0.7, 13.18], [-6.36, 5.11, 13.21], [-8.9, 3.08, 14.63], [-6.92, 0.18, 14.66], [-6.36, 2.94, 14.76], [-10.16, 4.8, 14.88], [-10.16, 1.26, 15.01], [-9.46, 6.6, 15.52], [-6.92, 5.1, 15.97], [-7.62, 3.13, 16.49], [-7.62, 6.9, 16.61], [-8.9, 1.45, 16.74], [-9.46, 4.2, 16.83], [-6.36, 1.31, 16.86], [-8.9, 6.58, 18.28], [-6.92, 3.69, 18.31], [-6.36, 6.45, 18.41], [-10.16, 0.99, 18.54], [-10.16, 4.77, 18.66], [-9.46, 2.8, 19.17], [-6.93, 1.28, 19.61], [-7.64, 6.62, 20.11], [-7.62, 3.11, 20.2], [-8.9, 4.94, 20.39], [-9.47, 0.38, 20.51], [-6.36, 4.84, 20.52], [-8.89, 2.74, 21.88], [-6.85, 7.13, 21.93], [-6.34, 2.67, 21.94], [-10.15, 4.47, 22.31], [-0.02, 0.92, 22.37], [-9.37, 6.26, 22.83], [-6.81, 4.76, 23.45], [-7.65, 2.75, 23.57], [-7.58, 6.75, 23.78], [-8.86, 1.09, 23.93], [-9.32, 3.8, 24.1], [-6.39, 1.11, 24.09], [-5.37, 5.7, 47.87], [-4.42, 0.64, 48.65], [-5.11, 1.64, 46.34], [-7.72, 1.71, 46.11], [-5.14, 5.35, 43.91], [-4.36, 0.54, 44.02], [-5.1, 1.65, 41.74], [-7.72, 1.71, 41.74], [-5.1, 5.3, 39.51], [-4.32, 0.49, 39.51], [-5.1, 1.65, 37.28], [-7.72, 1.71, 37.28], [-5.1, 5.3, 35.05], [-4.32, 0.49, 35.05], [-5.1, 1.65, 32.82], [-7.72, 1.71, 32.82], [-5.14, 5.3, 30.63], [-4.41, 0.48, 30.52], [-5.12, 1.28, 28.01], [-7.75, 1.98, 28.0], [-4.99, 4.67, 26.09], [-3.75, 6.96, 26.45], [-1.98, 0.82, 47.87], [-1.03, 3.07, 48.65], [-1.72, 4.08, 46.34], [-4.33, 4.14, 46.11], [-1.75, 0.47, 43.91], [-0.97, 2.97, 44.02], [-1.71, 4.09, 41.74], [-4.32, 4.15, 41.74], [-1.71, 0.43, 39.51], [-0.93, 2.93, 39.51], [-1.71, 4.09, 37.28], [-4.32, 4.15, 37.28], [-1.71, 0.43, 35.05], [-0.93, 2.93, 35.05], [-1.71, 4.09, 32.82], [-4.32, 4.15, 32.82], [-1.8, 0.51, 30.64], [-0.83, 2.94, 30.64], [-2.03, 4.33, 28.77], [-4.54, 3.81, 28.54], [-1.27, 0.7, 26.54], [-1.57, 3.25, 26.42], [-8.76, 3.26, 47.87], [-7.81, 5.51, 48.65], [-8.5, 6.51, 46.34], [-0.94, 6.58, 46.11], [-8.53, 2.91, 43.91], [-7.75, 5.41, 44.02], [-8.49, 6.52, 41.74], [-0.93, 6.58, 41.74], [-8.49, 2.87, 39.51], [-7.72, 5.36, 39.51], [-8.49, 6.52, 37.28], [-0.93, 6.58, 37.28], [-8.49, 2.87, 35.05], [-7.72, 5.36, 35.05], [-8.49, 6.52, 32.82], [-0.93, 6.58, 32.82], [-8.36, 2.77, 30.44], [-7.72, 5.32, 30.67], [-8.25, 6.81, 28.62], [-0.69, 6.58, 28.59], [-9.27, 3.82, 26.33], [-7.46, 5.66, 26.38]], "relaxed_positions_A": [[-3.87, 3.36, 7.35], [-1.64, 0.46, 7.39], [-1.23, 3.26, 7.56], [-5.05, 4.95, 7.8], [-5.15, 1.58, 7.83], [-4.23, 6.87, 7.89], [-1.77, 5.37, 8.71], [-2.53, 3.38, 9.14], [-2.52, 7.21, 9.15], [-3.81, 1.69, 9.46], [-4.31, 4.56, 9.57], [-1.24, 1.62, 9.58], [-3.82, 6.86, 10.96], [-1.82, 3.97, 11.0], [-1.27, 6.76, 11.12], [-5.06, 1.26, 11.27], [-5.1, 5.09, 11.41], [-4.37, 3.1, 11.87], [-1.83, 1.59, 12.32], [-2.53, 6.93, 12.83], [-2.53, 3.4, 12.96], [-3.81, 5.25, 13.08], [-4.38, 0.7, 13.18], [-1.27, 5.11, 13.21], [-3.81, 3.08, 14.63], [-1.83, 0.18, 14.66], [-1.27, 2.94, 14.76], [-5.08, 4.8, 14.88], [-5.08, 1.26, 15.01], [-4.38, 6.6, 15.52], [-1.83, 5.1, 15.97], [-2.53, 3.13, 16.49], [-2.53, 6.9, 16.61], [-3.81, 1.45, 16.74], [-4.38, 4.2, 16.83], [-1.27, 1.31, 16.86], [-3.81, 6.58, 18.28], [-1.83, 3.69, 18.31], [-1.27, 6.45, 18.41], [-5.08, 0.99, 18.54], [-5.08, 4.77, 18.66], [-4.38, 2.8, 19.17], [-1.81, 1.3, 19.65], [-2.53, 6.63, 20.12], [-2.53, 3.11, 20.26], [-3.82, 4.98, 20.36], [-4.32, 0.45, 20.48], [-1.27, 4.79, 20.56], [-3.81, 2.92, 21.94], [-1.81, 7.12, 21.97], [-1.29, 2.63, 22.14], [-5.11, 4.53, 22.23], [-5.07, 1.03, 22.3], [-4.39, 6.32, 22.82], [-1.72, 4.84, 23.5], [-2.58, 2.86, 23.8], [-2.64, 6.67, 23.83], [-3.71, 1.2, 23.76], [-4.25, 3.95, 24.22], [-1.28, 0.83, 24.28], [-8.96, 3.36, 7.35], [-6.73, 0.46, 7.39], [-6.32, 3.26, 7.56], [-10.13, 4.95, 7.8], [-0.07, 1.58, 7.83], [-9.32, 6.87, 7.89], [-6.86, 5.37, 8.71], [-7.62, 3.38, 9.14], [-7.6, 7.21, 9.15], [-8.89, 1.69, 9.46], [-9.4, 4.56, 9.57], [-6.33, 1.62, 9.58], [-8.91, 6.86, 10.96], [-6.91, 3.97, 11.0], [-6.36, 6.76, 11.12], [-10.14, 1.26, 11.27], [-0.02, 5.09, 11.41], [-9.46, 3.1, 11.87], [-6.92, 1.59, 12.32], [-7.62, 6.93, 12.83], [-7.62, 3.4, 12.96], [-8.9, 5.25, 13.08], [-9.46, 0.7, 13.18], [-6.36, 5.11, 13.21], [-8.9, 3.08, 14.63], [-6.92, 0.18, 14.66], [-6.36, 2.94, 14.76], [-10.16, 4.8, 14.88], [-10.16, 1.26, 15.01], [-9.46, 6.6, 15.52], [-6.92, 5.1, 15.97], [-7.62, 3.13, 16.49], [-7.62, 6.9, 16.61], [-8.9, 1.45, 16.74], [-9.46, 4.2, 16.83], [-6.36, 1.31, 16.86], [-8.9, 6.58, 18.28], [-6.92, 3.69, 18.31], [-6.36, 6.45, 18.41], [-10.16, 0.99, 18.54], [-10.16, 4.77, 18.66], [-9.46, 2.8, 19.17], [-6.93, 1.28, 19.61], [-7.65, 6.62, 20.11], [-7.62, 3.11, 20.21], [-8.9, 4.94, 20.38], [-9.47, 0.39, 20.51], [-6.36, 4.83, 20.52], [-8.89, 2.75, 21.88], [-6.84, 7.11, 21.93], [-6.35, 2.67, 21.93], [-10.16, 4.47, 22.31], [-0.03, 0.92, 22.38], [-9.37, 6.26, 22.83], [-6.81, 4.76, 23.45], [-7.65, 2.76, 23.57], [-7.59, 6.75, 23.79], [-8.86, 1.1, 23.93], [-9.31, 3.79, 24.11], [-6.38, 1.11, 24.09], [-5.38, 5.69, 47.9], [-4.43, 0.63, 48.68], [-5.11, 1.64, 46.37], [-7.73, 1.7, 46.15], [-5.14, 5.34, 43.94], [-4.37, 0.53, 44.05], [-5.11, 1.64, 41.78], [-7.72, 1.7, 41.78], [-5.11, 5.3, 39.54], [-4.33, 0.49, 39.54], [-5.11, 1.64, 37.31], [-7.72, 1.7, 37.31], [-5.11, 5.3, 35.08], [-4.33, 0.49, 35.08], [-5.11, 1.64, 32.85], [-7.72, 1.7, 32.85], [-5.13, 5.3, 30.66], [-4.41, 0.47, 30.55], [-5.12, 1.26, 28.05], [-7.76, 1.98, 28.03], [-5.0, 4.67, 26.12], [-3.75, 6.97, 26.48], [-1.99, 0.82, 47.9], [-1.04, 3.07, 48.68], [-1.72, 4.07, 46.37], [-4.34, 4.14, 46.15], [-1.75, 0.47, 43.94], [-0.98, 2.97, 44.05], [-1.72, 4.08, 41.78], [-4.33, 4.14, 41.78], [-1.72, 0.43, 39.54], [-0.94, 2.92, 39.54], [-1.72, 4.08, 37.31], [-4.33, 4.14, 37.31], [-1.72, 0.43, 35.08], [-0.94, 2.92, 35.08], [-1.72, 4.08, 32.85], [-4.33, 4.14, 32.85], [-1.79, 0.49, 30.67], [-0.85, 2.93, 30.67], [-2.04, 4.31, 28.79], [-4.56, 3.8, 28.57], [-1.26, 0.7, 26.56], [-1.58, 3.25, 26.43], [-8.77, 3.25, 47.9], [-7.82, 5.5, 48.68], [-8.51, 6.51, 46.37], [-0.95, 6.58, 46.15], [-8.53, 2.9, 43.94], [-7.76, 5.4, 44.05], [-8.5, 6.52, 41.78], [-0.94, 6.58, 41.78], [-8.5, 2.86, 39.54], [-7.72, 5.36, 39.54], [-8.5, 6.52, 37.31], [-0.94, 6.58, 37.31], [-8.5, 2.86, 35.08], [-7.72, 5.36, 35.08], [-8.5, 6.52, 32.85], [-0.94, 6.58, 32.85], [-8.37, 2.78, 30.48], [-7.72, 5.33, 30.7], [-8.24, 6.8, 28.63], [-0.68, 6.56, 28.61], [-9.27, 3.79, 26.33], [-7.48, 5.66, 26.38]], "largest_force_eV_per_A": 0.053}, "notes_on_the_results": {"warnings": ["The joined cell has rearranged, moving an atom of Cd in CdSe by 1.2 Å, and another search could end elsewhere."]}, "run_times": ["structure search with the learned potential PET-MAD and D3 (186 atoms): 412 s on 16 vCPUs (AMD EPYC).", "r²SCAN+rVV10 potentials and edges of a bulk crystal in our DFT code, 2 runs (2 to 12 atoms): 6 to 8 s each on 16 vCPUs (Intel Xeon).", "HSE06 band edges of a bulk crystal in our DFT code, 2 runs (2 to 12 atoms): 8 to 11 s each on 16 vCPUs (AMD EPYC, Intel Xeon).", "r²SCAN+rVV10 relaxation of a slab in our DFT code, 5 runs (66 to 186 atoms): 33 to 808 s each on 16 vCPUs (AMD EPYC, Intel Xeon).", "r²SCAN+rVV10 single point of a slab in our DFT code, 5 runs (66 to 186 atoms): 48 to 352 s each on 16 vCPUs (AMD EPYC)."]}